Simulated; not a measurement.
{"reaction": "Al(CH3CH(CH3)O)(CH3)2 + SiCl(CH3)3 → Al(CH3)2Cl + Si(CH3)3(OCH(CH3)2)", "what": "Exchange of ligands in the gas: CH3CH(CH3)O on Al changes places with Cl on the Si of SiCl(CH3)3.", "abbreviations": {"CH3CH(CH3)O": "isopropoxide"}, "about": "One reaction of two uncharged molecules in the gas. The first is a precursor for atomic layer or chemical vapour deposition, a fragment of one or the product of its earlier exchanges, and the other a co-reactant, etchant, by-product or radical that it may meet. Such reactions run where doses overlap, and are only analogues of those on a surface. The reaction was listed by rule, so the same pair may react faster in another way, and its molecules may never have been made. Each is taken as a monomer, though some, such as BH3 and many of Al's, dimerise. Formulas show which atoms are joined, and no multiple bonds.", "method": {"program": "PySCF 2.15.1, in Gaussian basis sets with density fitting. Elements beyond Kr have scalar-relativistic core potentials, and lighter ones no relativity.", "search": "The learned potential OrbMol-v2 searched each molecule's shapes, conformers and spins. It sought the path from random guesses with the bonds half made, and by drawing the free molecules together, and followed each saddle down on both sides. Isomers of one complex are taken to interconvert freely.", "structures": "The lowest few forms of each molecule and the lowest path's saddles were relaxed in ωB97X-D3(BJ), in def2-TZVP with def2-SVP on C and H. So were that path's intermediates, and the reactants' complex and the deepest one where the potential binds them by over 34 kJ/mol, in one whole spin. That functional also gave the harmonic vibrations (by finite differences), the dipoles, the Mayer bond orders and the Hirshfeld charges, whose free atoms are spherical, spin-restricted Hartree–Fock ones.", "energies": "Single points on those structures in def2-TZVPD, with no counterpoise correction. ωB97M-V is the main method, and each molecule has the spin that is lowest in it. Open shells are unrestricted, and so is a singlet saddle, pair's complex or molecule with a partly filled d shell, where ωB97X-D3(BJ) finds that lower. Those states were tested for stability only in that functional, from which the others start. The d⁰ molecules of Cr, Ru and Os were tested too, unless a doubt says otherwise, but are taken as open shells only where all four functionals prefer that by 8 kJ/mol or more, since exact exchange favours it. Other singlet molecules are restricted and untested. r²SCAN has no exact exchange, and usually puts barriers too low. Spin–orbit coupling is left out, but for the levels of free O, OH and halogen atoms, which are from separate first-order PBE0 runs in our DFT code.", "CCSD(T)": "On restricted Hartree–Fock orbitals with a frozen core, in def2-TZVPP, plus MP2's change on going to def2-QZVPP. It isn't extrapolated to a complete basis. Transition metals' outer s and p shells, and the d shells of Ga to Br and In to I, are correlated in these valence bases with no counterpoise correction, which overbinds their saddles and complexes (by up to 26 kJ/mol, or 39%, in a few tests in MP2).", "thermal_terms": "Ideal gases at 1 bar, of rigid rotors with unscaled harmonic vibrations, each in one conformer. The entropy of modes under about 100 cm⁻¹ is damped by Grimme's formula. All the methods share these terms.", "rates": "Transition-state theory from the free reactants over each saddle, with Eckart's tunnelling. That is in series with their meeting, as hard spheres 5 Å across, and with the products' parting, by detailed balance with such a meeting (or for a single product, with its falling apart at kT/h). They're forward rates, in the limit of high pressure, with any complex in a steady state. An error of 10 kJ/mol changes one eightfold at 300 °C. The shared entropies' error can be tenfold too, and isn't in the spread."}, "known_errors": ["Against measurements on small molecules, ωB97M-V missed three of our five marks. Its reaction enthalpies are off by 7 kJ/mol on average (8%) in 27 cases with no transition metal, which passed, and by 20 (24%) in 14 with one, which missed. Its 16 rates of abstraction are off threefold on average, which passed. Its 12 other rates are off twentyfold, and their changes between like cases by 106%, which missed. The worst are its only two of transition metals: Ti(NMe2)4 with NH3 is ten million times too slow, for no known reason, and Fe(CO)4 with H2, which changes spin, 20,000 times too fast. Its 20 activation energies are off by 7 kJ/mol (42%), which missed. In that order CCSD(T), which lacks that Ti case, is off by 6%, 16%, elevenfold, eightfold and 21%. Four more cases have no calculated rate. Nearly all the rates are of silanes and germanes, and none is of Mo, W, Ru, Rh or Ir, nor of an exchange between centres, a silylation, an addition to an oxo or a transfer of O.", "In 47 random cases with a rate, most of them small, a separate search from other random starts gave one over ten times higher in 1 (2%), by 300,000 times, and over ten times lower in 2.", "DFT refines only the potential's lowest saddle for a stage, unless that fails. "], "molecules": {"Al(CH3CH(CH3)O)(CH3)2": {"spin": "singlet", "reacting_bonds": ["Al–O 1.70 Å, order 1.14"], "charges_e": ["Al +0.61"], "dipole_D": 0.99, "symmetry_number": 1}, "SiCl(CH3)3": {"spin": "singlet", "reacting_bonds": ["Si–Cl 2.08 Å, order 1.09"], "charges_e": ["Si +0.39"], "dipole_D": 2.32, "symmetry_number": 3}, "Al(CH3)2Cl": {"spin": "singlet", "reacting_bonds": ["Al–Cl 2.11 Å, order 1.14"], "charges_e": ["Al +0.58"], "dipole_D": 2.18, "symmetry_number": 2}, "Si(CH3)3(OCH(CH3)2)": {"spin": "singlet", "reacting_bonds": ["Si–O 1.66 Å, order 1.13"], "charges_e": ["Si +0.43"], "dipole_D": 1.06, "symmetry_number": 1}}, "reaction_enthalpy_at_298_K_kJ_mol": {"ωB97M-V": -23.1, "PW6B95-D3(BJ)": -22.4, "PBE0-D3(BJ)": -21.6, "r²SCAN-D4": -22.2, "CCSD(T)": -24.5, "range": "2.9 kJ/mol, 13% of their mean size", "signs": "agree"}, "of_which_zero_point_kJ_mol": 0.3, "reaction_entropy_at_298_K_J_mol_K": -7.3, "ωB97M-V_reaction_free_energy_at_1_bar_kJ_mol": {"100 °C": -20.4, "200 °C": -19.7, "300 °C": -19.0, "400 °C": -18.3}, "paths": [{"whole_spin": "singlet", "tries": 176, "path": "The lowest found. A lower one may exist.", "stages": [{"saddle_between": "the reactants' complex and the products' complex, by descents on the potential, whose saddle is like this one", "imaginary_mode_cm-1": "90i", "enthalpy_over_the_free_reactants_at_298_K_kJ_mol": {"ωB97M-V": -18.5, "PW6B95-D3(BJ)": -19.9, "PBE0-D3(BJ)": -15.5, "r²SCAN-D4": -14.5, "range": "5.4 kJ/mol, 32% of their mean size", "signs": "agree"}, "of_which_zero_point_kJ_mol": 8.5, "entropy_at_298_K_J_mol_K": -223.0, "parting": ["Al–O 1.80 Å, order 0.71", "Si–Cl 2.28 Å, order 0.70"], "forming": ["Al–Cl 2.30 Å, order 0.56", "Si–O 2.12 Å, order 0.39"], "charge_on_the_first_reactants_atoms_e": -0.07, "structure_Å": "Al 0.00 0.00 0.00; C 0.31 -1.10 -1.59; H 0.24 -0.52 -2.52; H -0.44 -1.91 -1.65; H 1.30 -1.58 -1.57; C 0.15 -0.76 1.79; H 1.17 -1.13 2.00; H -0.10 -0.03 2.58; H -0.53 -1.62 1.92; C 2.78 1.32 -0.85; H 2.82 0.29 -0.44; H 2.45 1.26 -1.89; H 3.81 1.72 -0.82; C 1.84 2.19 -0.02; H 1.87 3.21 -0.43; C 2.25 2.24 1.45; H 1.55 2.85 2.03; H 2.27 1.23 1.88; H 3.26 2.67 1.55; O 0.50 1.72 -0.14; C -2.81 3.55 -1.36; H -2.71 4.59 -1.72; H -3.52 3.55 -0.52; H -3.24 2.95 -2.18; Si -1.09 2.94 -0.84; C -0.70 4.09 0.58; H 0.36 4.34 0.67; H -1.28 5.02 0.48; H -1.01 3.60 1.52; C -0.19 2.96 -2.48; H 0.90 3.11 -2.39; H -0.61 3.73 -3.14; H -0.34 1.98 -2.97; Cl -2.08 0.96 -0.27"}], "lowest_complexes_found": [{"what": "the products' complex", "enthalpy_over_the_free_reactants_at_298_K_kJ_mol": {"ωB97M-V": -118.3, "PW6B95-D3(BJ)": -118.4, "PBE0-D3(BJ)": -112.6, "r²SCAN-D4": -112.2, "range": "6.2 kJ/mol, 5% of their mean size", "signs": "agree"}, "entropy_at_298_K_J_mol_K": -217.0, "parting": ["Al–O 1.95 Å, order 0.47", "Si–Cl 3.71 Å, order 0.03"], "forming": ["Al–Cl 2.17 Å, order 0.99", "Si–O 1.73 Å, order 0.83"], "charge_on_the_first_reactants_atoms_e": 0.02}, {"what": "the reactants' complex", "enthalpy_over_the_free_reactants_at_298_K_kJ_mol": {"ωB97M-V": -41.2, "PW6B95-D3(BJ)": -41.1, "PBE0-D3(BJ)": -41.3, "r²SCAN-D4": -39.5, "range": "1.8 kJ/mol, 4% of their mean size", "signs": "agree"}, "entropy_at_298_K_J_mol_K": -186.7, "parting": ["Al–O 1.73 Å, order 1.01", "Si–Cl 2.13 Å, order 0.89"], "forming": ["Al–Cl 2.57 Å, order 0.32", "Si–O 3.55 Å, order 0.00"], "charge_on_the_first_reactants_atoms_e": -0.22}]}], "rates": {"°C": [100, 200, 300, 400], "log10_rate_constant_cm3_per_molecule_and_s": {"ωB97M-V": [-15.4, -15.7, -15.9, -16.0], "PW6B95-D3(BJ)": [-15.2, -15.6, -15.8, -15.8], "PBE0-D3(BJ)": [-15.8, -16.1, -16.2, -16.2], "r²SCAN-D4": [-16.0, -16.2, -16.2, -16.3], "range": [0.8, 0.6, 0.4, 0.5]}, "ωB97M-V_log10_chance_per_collision": [-5.9, -6.3, -6.4, -6.6], "ωB97M-V_limited_at_300_°C_by": "a saddle", "ωB97M-V_tunnelling_factor_at_the_highest_saddle": [1.0, 1.0, 1.0, 1.0]}, "doubts": ["Some of these results are doubtful; see the notes after them."], "notes_on_the_results": {"doubts": ["Its highest saddle lies below the free reactants in electronic energy, where transition-state theory overstates the rate. No barrier was sought on the way into the complex before it."]}, "run_times": ["search over shapes, conformers and spins, with the learned potential OrbMol-v2, 4 runs (10 to 24 atoms): 28 to 70 s each on 4 vCPUs (AMD EPYC).", "ωB97X-D3(BJ) relaxations and vibrations, and single points in four functionals, in PySCF, 3 runs (14 to 24 atoms): 279 to 2,051 s each on 8 vCPUs (AMD EPYC, Intel Xeon).", "ωB97X-D3(BJ) relaxations and vibrations, and single points in four functionals, in PySCF (10 atoms): 141 s on 4 vCPUs (AMD EPYC).", "search for a reaction's path, with the learned potential OrbMol-v2, 2 runs (34 atoms): 1,072 to 2,662 s each on 16 vCPUs (AMD EPYC, Intel Xeon).", "ωB97X-D3(BJ) saddle search and vibrations, and single points in four functionals, in PySCF (34 atoms): 4,612 s on 16 vCPUs (Intel Xeon).", "ωB97X-D3(BJ) relaxation of a complex, its vibrations, and single points in four functionals, in PySCF, 2 runs (34 atoms): 4,518 to 5,408 s each on 16 vCPUs (AMD EPYC).", "CCSD(T) in a triple-zeta basis, and MP2 in that and a quadruple-zeta one, in PySCF, 2 runs (14 to 20 atoms): 504 to 2,099 s each on 16 vCPUs (AMD EPYC, Intel Xeon).", "CCSD(T) in a triple-zeta basis, and MP2 in that and a quadruple-zeta one, in PySCF (10 atoms): 167 s on 8 vCPUs (AMD EPYC).", "CCSD(T) in a triple-zeta basis, and MP2 in that and a quadruple-zeta one, in PySCF (24 atoms): 3,105 s on 32 vCPUs (AMD EPYC)."]}